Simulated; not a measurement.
{"subject": "Diffusion of Pt along the (11-21)[1-100] symmetric tilt boundary of Ru (hcp)", "series": ["Solutes and the host's own atoms diffusing along the (11-21)[1-100] symmetric tilt boundary of Ru (hcp), in which the moving element changes", "Diffusion of Pt along grain boundaries of Ru (hcp), in which the boundary changes", "Diffusion of Pt along the (11-21)[1-100] symmetric tilt boundary of metals, in which the host changes"], "method": "Plane-wave PAW r²SCAN, at a cutoff of 570 eV, with no spin–orbit coupling, zero-point energy, tunnelling or entropy. The periodic cell has 160 sites and one defect, 9.4 Å from its images. Its size is fixed, as are the atoms at its second boundary, 12.9 Å away. The perfect crystal's cell has 96 sites, and meshes that are about as dense. A learned potential proposed the defect's forms and the hops between them, some of several atoms at once, within about 4.5 Å of the boundary. An optimiser of ours then relaxed on r²SCAN's forces the forms that might be lowest, and the forms and saddles of the lowest routes, aiming at 0.03 eV/Å, on 5 k-points and with a Gaussian smearing of 0.25 eV. Those runs had no spin. Hops in which atoms pass from site to site in a ring round the cell were left out. Each relaxed hop was traced from end to end, in steps that move no atom by more than about 1 Å, so a short one may have no points but its ends and its top. No frequencies were calculated. Each energy is a single point on 29 k-points, with a search for lower electronic states, extrapolated from a smearing of 0.15 eV. There the program solves a few k-points and interpolates to the rest, and the search's trials take a coarser mesh. The other methods are such single points on r²SCAN's deciding structures, on 29 k-points, scaled to their own volume of Ru: PBEsol (360 eV, lengths × 0.9954) and RPBE (360 eV, lengths × 1.0116). Lengths, charges and moments are r²SCAN's. A route is a chain of hops that carries Pt on without end, at least partly along the named direction, and its migration barrier is its highest point over that defect's lowest form. A guest and its vacancy or extra atom travel together, within about half the cell's width, so routes on which they part are left out. Each activation energy counts from the lowest state in its own cell, so where the boundary binds the mover it can have a higher one than the crystal and still carry more. An activation energy adds the cost of forming that defect from the lowest state of Pt in the same cell, with the host's atoms taken from or given to the perfect crystal.", "known_errors": "In random cases without a gap, a second search, twice as hard and on another potential, changed the easiest direction's value by 0.03 eV on average (2% of the mean value), and by over 0.1 eV in 4 of 32, and the other direction's by 0.02 eV on average (1% of the mean value), and by over 0.1 eV in 3 of 32. In tests, mostly of metals' grain boundaries, a new search in a cell of about twice the area changed the easiest direction's value by 0.15 eV on average (8% of the mean value), and by over 0.1 eV in 7 of 12, and the other direction's by 0.13 eV on average (6% of the mean value), and by over 0.1 eV in 3 of 11. One ordered boundary or interface at 0 K isn't a real one, which is more disordered and has many routes.", "lab_check": "This sort missed its lab check, of activation energies in metals. Differences between guests in one metal were off by 0.41 eV, or 148% of their measured size. Differences between metals' self-diffusion were off by 0.50 eV, or 54% of their measured size. Most guests' measurements are of the triple product, which includes segregation, and were compared with the route's top over the guest in the perfect crystal. The median of three of our higher-energy boundaries stood for a polycrystal. Each was taken in its easiest direction, though a real polycrystal needs the harder ones too.", "clean_boundary": {"method": "r²SCAN", "crystal": "hcp", "disorientation_deg": 35.21, "energy_J_m2": 0.995, "excess_volume_A": 0.05, "work_of_separation_J_m2": 6.13, "roomiest_hole_radius_A": 1.89, "roomiest_hole_radius_in_the_bulk_A": 1.89, "repeat_in_coincidence_cells": 1, "found_by": "A search of 2,897 trials on interatomic potentials, ranked by the learned PET-MAD, varied the grains' slide, the boundary's number of atoms and its repeat, at the crystal's composition. r²SCAN relaxed the lowest candidates, and this is the lowest of those that ended soundly, or the simplest that ties with it."}, "in_the_perfect_crystal": [{"defect": "Pt on a site", "searched": {"PET-MAD": {"starts": 5, "forms": 1}, "r²SCAN": {"forms": 1}}, "forms": [{"form": "A", "Pt": {"neighbours_A": {"Ru": [2.67, 2.67, 2.67, 2.67, 2.67, 2.67, 2.72, 2.72, 2.72, 2.72, 2.72, 2.72]}, "next_atom_beyond_those_A": 3.78, "Voronoi_volume_A3": 13.9, "from_the_nearest_Ru_site_A": 0.0, "Bader_charge_e": -0.56}, "over_the_lowest_form_eV": {"r²SCAN": 0.0}}], "lowest_form_over_the_lowest_state_of_Pt_here_eV": {"r²SCAN": 0.0, "PBEsol": 0.0, "RPBE": 0.0}}, {"defect": "Pt in place of Ru, with one Ru vacancy", "searched": {"PET-MAD": {"starts": 40, "forms": 8, "paths": 27}, "r²SCAN": {"forms": 4, "paths": 3, "further_tops_looked_at": 2}}, "forms": [{"form": "A", "Pt": {"neighbours_A": {"Ru": [2.66, 2.66, 2.66, 2.66, 2.68, 2.68, 2.7, 2.7, 2.73, 2.74, 2.78]}, "next_atom_beyond_those_A": 3.74, "Voronoi_volume_A3": 14.9, "from_the_nearest_Ru_site_A": 0.04, "Bader_charge_e": -0.57}, "emptiest_Ru_site_before_it_was_emptied": {"neighbours_A": {"Ru": [2.64, 2.64, 2.64, 2.64, 2.64, 2.64, 2.7, 2.7, 2.7, 2.7, 2.7, 2.7]}, "next_atom_beyond_those_A": 3.78, "Voronoi_volume_A3": 13.5}, "nearest_atom_to_that_site_now_A": 2.61, "Pt_to_that_A": 2.67, "over_the_lowest_form_eV": {"r²SCAN": 0.0}}, {"form": "B", "Pt": {"neighbours_A": {"Ru": [2.67, 2.67, 2.67, 2.67, 2.67, 2.67, 2.72, 2.72, 2.72, 2.72, 2.73, 2.73]}, "next_atom_beyond_those_A": 3.77, "Voronoi_volume_A3": 13.9, "from_the_nearest_Ru_site_A": 0.0, "Bader_charge_e": -0.56}, "emptiest_Ru_site_before_it_was_emptied": {"neighbours_A": {"Ru": [2.64, 2.64, 2.64, 2.64, 2.64, 2.64, 2.7, 2.7, 2.7, 2.7, 2.7, 2.7]}, "next_atom_beyond_those_A": 3.78, "Voronoi_volume_A3": 13.5}, "nearest_atom_to_that_site_now_A": 2.61, "Pt_to_that_A": 4.69, "over_the_lowest_form_eV": {"r²SCAN": 0.26}}], "lowest_form_over_the_lowest_state_of_Pt_here_eV": {"r²SCAN": 2.6, "PBEsol": 2.83, "RPBE": 2.44}, "main_hops": [{"hop": 1, "between_forms": ["A", "A"], "atoms_that_move_A": [["Pt", 2.63]], "Pt_at_the_top": {"neighbours_A": {"Ru": [2.44, 2.49, 2.49, 2.58, 2.81, 2.81, 2.82, 2.82]}, "next_atom_beyond_those_A": 3.48, "Voronoi_volume_A3": 17.1, "Bader_charge_e": -0.45}, "top_over_its_two_ends_eV": {"r²SCAN": [2.25, 2.25]}, "top_over_the_lowest_form_eV": {"r²SCAN": 2.25}}, {"hop": 2, "between_forms": ["A", "A"], "atoms_that_move_A": [["Ru", 2.71]], "Ru_at_the_top": {"neighbours_A": {"Ru": [2.36, 2.45, 2.45, 2.79, 2.79, 2.79, 2.79], "Pt": [2.6]}, "next_atom_beyond_those_A": 3.46, "Voronoi_volume_A3": 16.8, "Bader_charge_e": 0.15}, "top_over_its_two_ends_eV": {"r²SCAN": [2.33, 2.33]}, "top_over_the_lowest_form_eV": {"r²SCAN": 2.33}}, {"hop": 3, "between_forms": ["A", "B"], "atoms_that_move_A": [["Ru", 2.67]], "Ru_at_the_top": {"neighbours_A": {"Ru": [2.39, 2.44, 2.44, 2.55, 2.8, 2.8, 2.83, 2.83]}, "next_atom_beyond_those_A": 3.45, "Voronoi_volume_A3": 16.8, "Bader_charge_e": 0.1}, "top_over_its_two_ends_eV": {"r²SCAN": [2.43, 2.17]}, "top_over_the_lowest_form_eV": {"r²SCAN": 2.43}}], "lowest_route_in_any_direction": {"hops_in_a_repeat": 5, "repeat_A": 2.7, "highest_hop": 3, "migration_barrier_eV": {"r²SCAN": 2.43, "PBEsol": 2.51, "RPBE": 2.24}}}, {"defect": "Pt as an interstitial, or on a site beside an interstitial Ru atom", "not_calculated": "The learned potential put this defect's forms, and any routes that it found, over 1 eV above another's."}], "at_the_boundary": [{"defect": "Pt on a site", "searched": {"PET-MAD": {"starts": 23, "forms": 7}, "r²SCAN": {"forms": 5}}, "forms": [{"form": "A", "Pt": {"height_A": 0.0, "neighbours_A": {"Ru": [2.62, 2.62, 2.64, 2.64, 2.66, 2.66, 2.73, 2.73, 2.8, 2.81, 2.87, 2.88]}, "next_atom_beyond_those_A": 3.62, "Voronoi_volume_A3": 14.1, "from_the_nearest_Ru_site_A": 0.02, "Bader_charge_e": -0.59}, "over_the_lowest_form_eV": {"r²SCAN": 0.0}}, {"form": "B", "Pt": {"height_A": 0.7, "neighbours_A": {"Ru": [2.58, 2.61, 2.63, 2.67, 2.69, 2.69, 2.69, 2.7, 2.72, 2.76, 2.96, 3.08]}, "next_atom_beyond_those_A": 3.42, "Voronoi_volume_A3": 14.2, "from_the_nearest_Ru_site_A": 0.04, "Bader_charge_e": -0.57}, "over_the_lowest_form_eV": {"r²SCAN": 0.02}}, {"form": "C", "Pt": {"height_A": 1.33, "neighbours_A": {"Ru": [2.6, 2.62, 2.62, 2.68, 2.68, 2.69, 2.7, 2.71, 2.71, 2.72, 2.9, 3.12]}, "next_atom_beyond_those_A": 3.4, "Voronoi_volume_A3": 14.2, "from_the_nearest_Ru_site_A": 0.02, "Bader_charge_e": -0.56}, "over_the_lowest_form_eV": {"r²SCAN": 0.03}}], "lowest_form_over_the_lowest_state_of_Pt_here_eV": {"r²SCAN": 0.0, "PBEsol": 0.0, "RPBE": 0.0}}, {"defect": "Pt in place of Ru, with one Ru vacancy", "searched": {"PET-MAD": {"starts": 267, "forms": 241, "paths": 665}, "r²SCAN": {"forms": 42, "paths": 25, "further_tops_looked_at": 26}}, "forms": [{"form": "A", "Pt": {"height_A": 0.69, "neighbours_A": {"Ru": [2.59, 2.63, 2.66, 2.66, 2.68, 2.71, 2.74, 2.82, 2.84, 2.89, 2.91]}, "next_atom_beyond_those_A": 3.61, "Voronoi_volume_A3": 15.9, "from_the_nearest_Ru_site_A": 0.25, "Bader_charge_e": -0.55}, "emptiest_Ru_site_before_it_was_emptied": {"height_A": 1.34, "neighbours_A": {"Ru": [2.57, 2.58, 2.58, 2.63, 2.67, 2.67, 2.68, 2.69, 2.69, 2.7, 2.85, 3.11]}, "next_atom_beyond_those_A": 3.41, "Voronoi_volume_A3": 13.7}, "nearest_atom_to_that_site_now_A": 2.34, "Pt_to_that_A": 2.34, "over_the_lowest_form_eV": {"r²SCAN": 0.0}}, {"form": "B", "Pt": {"height_A": 0.57, "neighbours_A": {"Ru": [2.64, 2.64, 2.65, 2.67, 2.69, 2.71, 2.71, 2.79, 2.81, 3.05, 3.07, 3.21]}, "next_atom_beyond_those_A": 3.68, "Voronoi_volume_A3": 16.2, "from_the_nearest_Ru_site_A": 0.2, "Bader_charge_e": -0.53}, "emptiest_Ru_site_before_it_was_emptied": {"height_A": 0.72, "neighbours_A": {"Ru": [2.52, 2.57, 2.61, 2.64, 2.65, 2.65, 2.66, 2.67, 2.7, 2.72, 2.99, 3.11]}, "next_atom_beyond_those_A": 3.41, "Voronoi_volume_A3": 13.7}, "nearest_atom_to_that_site_now_A": 2.33, "Pt_to_that_A": 2.33, "over_the_lowest_form_eV": {"r²SCAN": 0.03}}, {"form": "C", "Pt": {"height_A": 1.27, "neighbours_A": {"Ru": [2.63, 2.64, 2.65, 2.66, 2.66, 2.73, 2.76, 2.76, 2.77, 2.79, 3.01]}, "next_atom_beyond_those_A": 3.46, "Voronoi_volume_A3": 15.8, "from_the_nearest_Ru_site_A": 0.17, "Bader_charge_e": -0.53}, "emptiest_Ru_site_before_it_was_emptied": {"height_A": 0.72, "neighbours_A": {"Ru": [2.52, 2.57, 2.61, 2.64, 2.65, 2.65, 2.66, 2.67, 2.7, 2.72, 2.99, 3.11]}, "next_atom_beyond_those_A": 3.41, "Voronoi_volume_A3": 13.7}, "nearest_atom_to_that_site_now_A": 2.38, "Pt_to_that_A": 2.41, "over_the_lowest_form_eV": {"r²SCAN": 0.04}}, {"form": "D", "Pt": {"height_A": 0.03, "neighbours_A": {"Ru": [2.58, 2.63, 2.67, 2.71, 2.71, 2.72, 2.73, 2.75, 2.76, 2.83, 2.87]}, "next_atom_beyond_those_A": 3.67, "Voronoi_volume_A3": 15.5, "from_the_nearest_Ru_site_A": 0.08, "Bader_charge_e": -0.57}, "emptiest_Ru_site_before_it_was_emptied": {"height_A": 0.72, "neighbours_A": {"Ru": [2.52, 2.57, 2.61, 2.64, 2.65, 2.65, 2.66, 2.67, 2.7, 2.72, 2.99, 3.11]}, "next_atom_beyond_those_A": 3.41, "Voronoi_volume_A3": 13.7}, "nearest_atom_to_that_site_now_A": 2.37, "Pt_to_that_A": 2.53, "over_the_lowest_form_eV": {"r²SCAN": 0.05}}, {"form": "E", "Pt": {"height_A": 0.65, "neighbours_A": {"Ru": [2.6, 2.63, 2.64, 2.65, 2.66, 2.71, 2.75, 2.77, 2.78, 2.79]}, "next_atom_beyond_those_A": 3.11, "Voronoi_volume_A3": 15.5, "from_the_nearest_Ru_site_A": 0.16, "Bader_charge_e": -0.55}, "emptiest_Ru_site_before_it_was_emptied": {"height_A": 0.0, "neighbours_A": {"Ru": [2.58, 2.58, 2.61, 2.61, 2.65, 2.65, 2.71, 2.71, 2.78, 2.78, 2.85, 2.85]}, "next_atom_beyond_those_A": 3.63, "Voronoi_volume_A3": 13.7}, "nearest_atom_to_that_site_now_A": 2.42, "Pt_to_that_A": 2.45, "over_the_lowest_form_eV": {"r²SCAN": 0.18}}, {"form": "F", "Pt": {"height_A": 0.0, "neighbours_A": {"Ru": [2.63, 2.64, 2.65, 2.65, 2.66, 2.67, 2.72, 2.72, 2.77, 2.81, 2.85, 2.87]}, "next_atom_beyond_those_A": 3.61, "Voronoi_volume_A3": 14.1, "from_the_nearest_Ru_site_A": 0.01, "Bader_charge_e": -0.6}, "emptiest_Ru_site_before_it_was_emptied": {"height_A": 0.72, "neighbours_A": {"Ru": [2.52, 2.57, 2.61, 2.64, 2.65, 2.65, 2.66, 2.67, 2.7, 2.72, 2.99, 3.11]}, "next_atom_beyond_those_A": 3.41, "Voronoi_volume_A3": 13.7}, "nearest_atom_to_that_site_now_A": 2.37, "Pt_to_that_A": 4.39, "over_the_lowest_form_eV": {"r²SCAN": 0.2}}, {"form": "G", "Pt": {"height_A": 0.03, "neighbours_A": {"Ru": [2.59, 2.6, 2.63, 2.65, 2.66, 2.69, 2.74, 2.75, 2.77, 2.86, 2.88, 2.91]}, "next_atom_beyond_those_A": 3.61, "Voronoi_volume_A3": 14.2, "from_the_nearest_Ru_site_A": 0.03, "Bader_charge_e": -0.57}, "emptiest_Ru_site_before_it_was_emptied": {"height_A": 0.0, "neighbours_A": {"Ru": [2.58, 2.58, 2.61, 2.61, 2.65, 2.65, 2.71, 2.71, 2.78, 2.78, 2.85, 2.85]}, "next_atom_beyond_those_A": 3.63, "Voronoi_volume_A3": 13.7}, "nearest_atom_to_that_site_now_A": 2.42, "Pt_to_that_A": 5.04, "over_the_lowest_form_eV": {"r²SCAN": 0.44}}], "lowest_form_over_the_lowest_state_of_Pt_here_eV": {"r²SCAN": 1.7, "PBEsol": 1.91, "RPBE": 1.62}, "main_hops": [{"hop": 1, "between_forms": ["E", "D"], "atoms_that_move_A": [["Pt", 2.38]], "Pt_at_the_top": {"height_A": 0.27, "neighbours_A": {"Ru": [2.46, 2.52, 2.57, 2.61, 2.74, 2.99, 3.02, 3.02]}, "next_atom_beyond_those_A": 3.27, "Voronoi_volume_A3": 17.3, "Bader_charge_e": -0.47}, "top_over_its_two_ends_eV": {"r²SCAN": [1.1, 1.24]}, "top_over_the_lowest_form_eV": {"r²SCAN": 1.29}}, {"hop": 2, "between_forms": ["one that isn't listed", "one that isn't listed"], "atoms_that_move_A": [["Ru", 2.44]], "Ru_at_the_top": {"height_A": 0.27, "neighbours_A": {"Ru": [2.39, 2.48, 2.54, 2.6, 2.74, 3.0, 3.0, 3.01]}, "next_atom_beyond_those_A": 3.24, "Voronoi_volume_A3": 17.0, "Bader_charge_e": 0.06}, "top_over_the_lowest_form_eV": {"r²SCAN": 1.48}}, {"hop": 3, "between_forms": ["one that isn't listed", "one that isn't listed"], "atoms_that_move_A": [["Ru", 2.45]], "Ru_at_the_top": {"height_A": 0.27, "neighbours_A": {"Ru": [2.39, 2.49, 2.54, 2.58, 2.73, 2.97, 2.98, 3.01]}, "next_atom_beyond_those_A": 3.26, "Voronoi_volume_A3": 16.9, "Bader_charge_e": 0.06}, "top_over_the_lowest_form_eV": {"r²SCAN": 1.5}}, {"hop": 4, "between_forms": ["F", "G"], "atoms_that_move_A": [["Ru", 2.46]], "Ru_at_the_top": {"height_A": 0.27, "neighbours_A": {"Ru": [2.39, 2.49, 2.54, 2.57, 2.75, 3.0, 3.0, 3.0]}, "next_atom_beyond_those_A": 3.23, "Voronoi_volume_A3": 16.9, "Bader_charge_e": 0.06}, "top_over_its_two_ends_eV": {"r²SCAN": [1.35, 1.11]}, "top_over_the_lowest_form_eV": {"r²SCAN": 1.55}}, {"hop": 5, "between_forms": ["A", "one that isn't listed"], "atoms_that_move_A": [["Ru", 2.57]], "Ru_at_the_top": {"height_A": 0.13, "neighbours_A": {"Ru": [2.45, 2.48, 2.56, 2.61, 2.67, 2.77, 2.89], "Pt": [2.62]}, "next_atom_beyond_those_A": 3.34, "Voronoi_volume_A3": 16.6, "Bader_charge_e": 0.12, "moment_muB": 0.48}, "top_over_the_lowest_form_eV": {"r²SCAN": 1.55}}], "lowest_route_along_[1-100]": {"hops_in_a_repeat": 23, "repeat_A": {"[1-100]": 2.34, "[11-2-6]": 4.47}, "highest_hop": 5, "migration_barrier_eV": {"r²SCAN": 1.55, "PBEsol": 1.59, "RPBE": 1.43}}, "lowest_route_along_[11-2-6]": {"hops_in_a_repeat": 23, "repeat_A": {"[1-100]": 2.34, "[11-2-6]": 4.47}, "highest_hop": 5, "migration_barrier_eV": {"r²SCAN": 1.55, "PBEsol": 1.59, "RPBE": 1.43}}}, {"defect": "Pt as an interstitial, or on a site beside an interstitial Ru atom", "not_calculated": "The learned potential put this defect's forms, and any routes that it found, over 1 eV above another's."}], "result": {"in the perfect crystal": {"carried_in_r²SCAN_by": "Pt in place of Ru, with one Ru vacancy", "activation_energy_eV": {"r²SCAN": 5.03, "PBEsol": 5.34, "RPBE": 4.68}}, "along [1-100]": {"carried_in_r²SCAN_by": "Pt in place of Ru, with one Ru vacancy", "activation_energy_eV": {"r²SCAN": 3.26, "PBEsol": 3.51, "RPBE": 3.05}}, "along [11-2-6]": {"carried_in_r²SCAN_by": "Pt in place of Ru, with one Ru vacancy", "activation_energy_eV": {"r²SCAN": 3.26, "PBEsol": 3.51, "RPBE": 3.05}}, "segregation_energy_eV_negative_if_bound": {"r²SCAN": -0.15, "PBEsol": -0.13, "RPBE": -0.14}, "easiest_top_over_the_lowest_state_in_the_perfect_crystal_eV": {"r²SCAN": 3.11, "PBEsol": 3.37, "RPBE": 2.92}, "easiest_direction_less_the_perfect_crystal_eV": {"r²SCAN": -1.77, "PBEsol": -1.83, "RPBE": -1.63}, "agreement": "The methods agree on the sign. In r²SCAN, PBEsol and RPBE the activation energy is lower along the boundary. They span 0.20 eV, or 11% of the largest.", "with_the_segregation_energy_counted": {"about": "That difference plus the segregation energy is the change in the activation energy of the flux of Pt, while it's dilute and in equilibrium with the perfect crystal. A strongly bound one soon fills its sites, and then gains less.", "easiest_direction_less_the_perfect_crystal_eV": {"r²SCAN": -1.92, "PBEsol": -1.97, "RPBE": -1.76}, "agreement": "The methods agree on the sign. In r²SCAN, PBEsol and RPBE that flux has a lower activation energy along the boundary. They span 0.21 eV, or 11% of the largest."}, "log10_rates": {"about": "The common logarithm of (kT/h) exp(−E/kT), per second, with that activation energy as E. The prefactor is assumed, and entropies and correlation are left out, so it may be off by a few powers of ten.", "at_100_C": {"easiest direction": {"r²SCAN": -31.1, "PBEsol": -34.5, "RPBE": -28.3, "spread": 6.2}, "perfect crystal": {"r²SCAN": -55.0, "PBEsol": -59.2, "RPBE": -50.3, "spread": 8.9}}, "at_400_C": {"easiest direction": {"r²SCAN": -11.3, "PBEsol": -13.1, "RPBE": -9.7, "spread": 3.4}, "perfect crystal": {"r²SCAN": -24.5, "PBEsol": -26.8, "RPBE": -21.9, "spread": 4.9}}}}, "structures": {"of": "Pt in place of Ru, with one Ru vacancy, at the boundary, relaxed in r²SCAN", "cell_A": [[9.3673, 0.0, 0.0], [-4.6836, 8.9433, 0.0], [0.0, 0.0, 25.8807]], "boundary_at_z_A": 12.94, "symbols": "Ru Ru Ru Ru Ru Ru Ru Ru Ru Ru Ru Ru Ru Ru Ru Ru Ru Ru Ru Ru Ru Ru Ru Ru Ru Ru Ru Ru Ru Ru Ru Ru Ru Ru Ru Ru Ru Ru Ru Ru Ru Ru Ru Ru Ru Ru Ru Ru Ru Ru Ru Ru Ru Ru Ru Ru Ru Ru Ru Ru Ru Ru Ru Ru Ru Ru Ru Ru Ru Ru Ru Ru Ru Ru Ru Ru Ru Ru Ru Ru Ru Ru Ru Ru Ru Ru Ru Ru Ru Ru Ru Ru Ru Ru Ru Ru Ru Ru Ru Ru Ru Ru Ru Ru Ru Ru Ru Ru Ru Ru Ru Ru Ru Ru Ru Ru Ru Ru Ru Ru Ru Ru Ru Ru Ru Ru Ru Ru Ru Ru Ru Ru Ru Ru Ru Ru Ru Ru Ru Ru Ru Ru Ru Ru Ru Ru Ru Ru Ru Ru Ru Ru Ru Ru Ru Ru Ru Ru Pt", "lowest_form_A": [[2.34, 2.52, 0.0], [1.03, 0.38, 0.72], [0.16, 2.82, 1.34], [3.35, 0.81, 1.94], [1.33, 0.81, 23.94], [-0.16, 2.82, 24.54], [3.65, 0.38, 25.16], [0.0, 6.99, 0.0], [-1.31, 4.85, 0.72], [-2.18, 7.29, 1.34], [1.01, 5.28, 1.94], [-1.01, 5.28, 23.94], [-2.5, 7.29, 24.54], [1.31, 4.85, 25.16], [7.02, 2.52, 0.0], [5.72, 0.38, 0.72], [4.84, 2.82, 1.34], [8.03, 0.81, 1.94], [6.02, 0.81, 23.94], [4.53, 2.82, 24.54], [8.33, 0.38, 25.16], [4.68, 6.99, 0.0], [3.38, 4.85, 0.72], [2.5, 7.29, 1.34], [5.69, 5.28, 1.94], [3.68, 5.28, 23.94], [2.18, 7.29, 24.54], [5.99, 4.85, 25.16], [2.5, 3.23, 2.61], [0.98, 1.2, 3.25], [0.19, 3.65, 3.89], [3.31, 1.62, 4.54], [2.54, 4.07, 5.2], [0.98, 2.04, 5.84], [2.53, 0.0, 6.48], [3.32, 2.43, 7.12], [0.2, 0.41, 7.76], [0.98, 2.85, 8.41], [2.54, 0.81, 9.08], [-1.36, 3.28, 9.71], [0.17, 1.25, 10.33], [1.06, 3.68, 11.01], [2.52, 1.65, 11.61], [-0.0, 1.96, 12.92], [1.29, 4.08, 13.66], [2.15, 1.63, 14.29], [-1.02, 3.67, 14.89], [-0.17, 1.23, 15.54], [1.35, 3.26, 16.2], [2.14, 0.81, 16.82], [-0.98, 2.85, 17.47], [-0.2, 0.4, 18.12], [1.36, 2.43, 18.77], [2.15, -0.01, 19.41], [-0.98, 2.03, 20.04], [2.15, 4.06, 20.68], [1.37, 1.62, 21.34], [-0.19, 3.65, 21.99], [3.71, 1.2, 22.63], [2.18, 3.23, 23.27], [0.16, 7.7, 2.61], [-1.37, 5.67, 3.25], [-2.15, 8.13, 3.89], [0.97, 6.09, 4.55], [0.19, 8.54, 5.19], [-1.37, 6.51, 5.84], [0.19, 4.48, 6.5], [0.99, 6.91, 7.11], [-2.14, 4.89, 7.76], [-1.36, 7.32, 8.41], [0.2, 5.29, 9.06], [-3.7, 7.76, 9.69], [-2.17, 5.75, 10.32], [-1.3, 8.11, 11.0], [-3.63, 8.59, 12.24], [-2.47, 6.46, 13.02], [-1.06, 8.56, 13.61], [-0.18, 6.11, 14.2], [-3.38, 8.11, 14.89], [-2.54, 5.7, 15.56], [-0.99, 7.73, 16.16], [-0.21, 5.29, 16.79], [-3.33, 7.31, 17.48], [-2.54, 4.87, 18.13], [-0.98, 6.9, 18.76], [-0.2, 4.47, 19.4], [-3.32, 6.5, 20.04], [-0.2, 8.53, 20.69], [-0.98, 6.09, 21.34], [-2.54, 8.12, 21.99], [1.37, 5.67, 22.63], [-0.16, 7.7, 23.27], [7.18, 3.23, 2.61], [5.66, 1.2, 3.25], [4.88, 3.65, 3.89], [8.0, 1.62, 4.54], [7.22, 4.07, 5.2], [5.66, 2.04, 5.84], [7.22, 0.01, 6.48], [8.01, 2.45, 7.13], [4.89, 0.4, 7.76], [5.66, 2.85, 8.41], [7.22, 0.83, 9.06], [3.35, 3.27, 9.71], [4.86, 1.23, 10.33], [5.68, 3.66, 10.98], [7.16, 1.65, 11.67], [3.38, 4.11, 12.23], [4.72, 1.96, 12.91], [5.96, 4.08, 13.64], [6.86, 1.65, 14.3], [3.67, 3.65, 14.87], [4.51, 1.23, 15.53], [6.03, 3.26, 16.19], [6.82, 0.81, 16.82], [3.7, 2.84, 17.47], [4.48, 0.4, 18.11], [6.04, 2.43, 18.77], [6.83, -0.01, 19.4], [3.7, 2.03, 20.04], [6.83, 4.06, 20.68], [6.05, 1.62, 21.34], [4.49, 3.65, 21.99], [8.39, 1.2, 22.63], [6.86, 3.22, 23.27], [4.84, 7.7, 2.61], [3.32, 5.67, 3.25], [2.53, 8.13, 3.89], [5.66, 6.1, 4.54], [4.88, 8.54, 5.19], [3.32, 6.51, 5.83], [4.87, 4.47, 6.47], [5.66, 6.92, 7.11], [2.54, 4.88, 7.76], [3.32, 7.33, 8.39], [4.88, 5.3, 9.07], [0.98, 7.74, 9.73], [2.52, 5.72, 10.31], [3.34, 8.15, 10.99], [4.86, 6.14, 11.57], [1.03, 8.56, 12.19], [2.23, 6.41, 12.89], [3.62, 8.56, 13.63], [4.47, 6.1, 14.22], [1.31, 8.11, 14.87], [2.15, 5.7, 15.54], [3.69, 7.73, 16.16], [4.47, 5.28, 16.81], [1.36, 7.31, 17.46], [2.14, 4.87, 18.12], [3.7, 6.9, 18.76], [4.49, 4.47, 19.4], [1.36, 6.5, 20.04], [4.49, 8.53, 20.69], [3.71, 6.09, 21.34], [2.15, 8.12, 21.99], [6.05, 5.67, 22.63], [4.52, 7.7, 23.27], [-1.14, 4.28, 12.25]], "top_of_the_easiest_route_A": [[2.34, 2.52, 0.0], [1.03, 0.38, 0.72], [0.16, 2.82, 1.34], [3.35, 0.81, 1.94], [1.33, 0.81, 23.94], [-0.16, 2.82, 24.54], [3.65, 0.38, 25.16], [0.0, 6.99, 0.0], [-1.31, 4.85, 0.72], [-2.18, 7.29, 1.34], [1.01, 5.28, 1.94], [-1.01, 5.28, 23.94], [-2.5, 7.29, 24.54], [1.31, 4.85, 25.16], [7.02, 2.52, 0.0], [5.72, 0.38, 0.72], [4.84, 2.82, 1.34], [8.03, 0.81, 1.94], [6.02, 0.81, 23.94], [4.53, 2.82, 24.54], [8.33, 0.38, 25.16], [4.68, 6.99, 0.0], [3.38, 4.85, 0.72], [2.5, 7.29, 1.34], [5.69, 5.28, 1.94], [3.68, 5.28, 23.94], [2.18, 7.29, 24.54], [5.99, 4.85, 25.16], [2.5, 3.23, 2.61], [0.98, 1.2, 3.25], [0.2, 3.65, 3.89], [3.32, 1.62, 4.54], [2.54, 4.06, 5.2], [0.98, 2.04, 5.84], [2.54, -0.0, 6.48], [3.33, 2.42, 7.11], [0.2, 0.4, 7.76], [1.0, 2.84, 8.4], [2.55, 0.81, 9.06], [-1.35, 3.27, 9.67], [0.18, 1.25, 10.33], [1.04, 3.71, 11.03], [2.49, 1.64, 11.6], [0.03, 1.96, 12.92], [1.27, 4.16, 13.69], [2.15, 1.68, 14.28], [-1.01, 3.71, 14.85], [-0.18, 1.26, 15.54], [1.34, 3.27, 16.2], [2.14, 0.82, 16.83], [-1.0, 2.85, 17.47], [-0.21, 0.41, 18.12], [1.36, 2.44, 18.77], [2.14, 0.0, 19.41], [-0.98, 2.04, 20.04], [2.14, 4.06, 20.69], [1.36, 1.62, 21.34], [-0.2, 3.65, 21.99], [3.7, 1.2, 22.63], [2.18, 3.23, 23.27], [0.16, 7.7, 2.61], [-1.36, 5.67, 3.25], [-2.14, 8.13, 3.89], [0.98, 6.09, 4.54], [0.2, 8.53, 5.19], [-1.36, 6.51, 5.84], [0.2, 4.48, 6.5], [1.0, 6.91, 7.11], [-2.14, 4.88, 7.75], [-1.34, 7.31, 8.41], [0.22, 5.28, 9.05], [-3.68, 7.75, 9.7], [-2.14, 5.73, 10.3], [-1.27, 8.06, 11.05], [-3.64, 8.56, 12.24], [-2.44, 6.43, 13.08], [-1.03, 8.58, 13.66], [0.02, 6.35, 12.81], [-3.36, 8.14, 14.92], [-2.54, 5.7, 15.59], [-0.99, 7.74, 16.16], [-0.22, 5.29, 16.83], [-3.34, 7.33, 17.49], [-2.56, 4.88, 18.14], [-1.0, 6.91, 18.77], [-0.2, 4.47, 19.38], [-3.33, 6.5, 20.05], [-0.2, 8.54, 20.69], [-0.98, 6.09, 21.34], [-2.54, 8.13, 21.99], [1.36, 5.67, 22.63], [-0.16, 7.7, 23.27], [7.18, 3.23, 2.61], [5.66, 1.2, 3.25], [4.88, 3.65, 3.89], [8.0, 1.62, 4.54], [7.23, 4.06, 5.19], [5.67, 2.03, 5.84], [7.22, 0.0, 6.47], [8.01, 2.44, 7.12], [4.89, 0.39, 7.76], [5.67, 2.85, 8.41], [7.22, 0.82, 9.05], [3.34, 3.26, 9.7], [4.86, 1.22, 10.34], [5.69, 3.64, 10.98], [7.22, 1.66, 11.6], [3.37, 4.07, 12.22], [4.69, 1.96, 12.93], [5.94, 4.09, 13.68], [6.85, 1.65, 14.29], [3.66, 3.66, 14.88], [4.51, 1.22, 15.52], [6.03, 3.25, 16.2], [6.81, 0.8, 16.81], [3.7, 2.85, 17.46], [4.48, 0.4, 18.11], [6.03, 2.42, 18.77], [6.82, -0.01, 19.4], [3.7, 2.03, 20.04], [6.82, 4.06, 20.69], [6.05, 1.62, 21.34], [4.49, 3.65, 21.99], [8.39, 1.2, 22.63], [6.86, 3.23, 23.27], [4.84, 7.7, 2.61], [3.32, 5.67, 3.25], [2.54, 8.12, 3.89], [5.66, 6.1, 4.54], [4.88, 8.54, 5.19], [3.33, 6.5, 5.83], [4.88, 4.47, 6.47], [5.67, 6.92, 7.11], [2.56, 4.88, 7.75], [3.33, 7.32, 8.4], [4.89, 5.3, 9.08], [0.99, 7.73, 9.73], [2.55, 5.71, 10.31], [3.37, 8.13, 10.97], [4.9, 6.1, 11.62], [1.06, 8.61, 12.2], [2.47, 6.44, 12.84], [3.64, 8.59, 13.65], [4.47, 6.12, 14.29], [1.25, 8.03, 14.81], [2.13, 5.71, 15.56], [3.68, 7.76, 16.18], [4.48, 5.29, 16.8], [1.34, 7.31, 17.47], [2.14, 4.88, 18.13], [3.7, 6.92, 18.77], [4.49, 4.47, 19.41], [1.36, 6.51, 20.04], [4.48, 8.54, 20.69], [3.7, 6.1, 21.34], [2.14, 8.12, 21.99], [6.05, 5.67, 22.63], [4.52, 7.7, 23.27], [-1.27, 4.15, 12.21]]}, "run_times": ["search for forms and paths on the learned potential PET-MAD, 15 runs (95 to 160 atoms): 2 to 2,461 s each on 8 vCPUs (AMD EPYC, Intel Xeon).", "search for forms and paths on the learned potential PET-MAD, 2 runs (159 to 161 atoms): 4,059 to 7,607 s each on 16 vCPUs (AMD EPYC).", "force constants on the learned potential PET-MAD, from which DFT's optimiser starts, 26 runs (159 to 160 atoms): 50 to 251 s each on 8 vCPUs (AMD EPYC, Intel Xeon).", "r²SCAN relaxations of forms, paths and saddles in the DFT code, 28 runs (159 to 160 atoms): 24 to 205 s each on one H100.", "r²SCAN single point, with a search for lower electronic states, in the DFT code, 23 runs (95 to 160 atoms): 33 to 115 s each on one H100.", "PBEsol stresses of the perfect crystal, for its lattice, in the DFT code (2 atoms): 13 s on 16 vCPUs (AMD EPYC).", "PBEsol single point, with a search for lower electronic states, in the DFT code, 6 runs (159 to 160 atoms): 26 to 37 s each on one H100.", "RPBE stresses of the perfect crystal, for its lattice, in the DFT code (2 atoms): 13 s on 16 vCPUs (AMD EPYC).", "RPBE single point, with a search for lower electronic states, in the DFT code, 7 runs (159 to 160 atoms): 28 to 37 s each on one H100.", "PBEsol single point, with a search for lower electronic states, in the DFT code (160 atoms): 29 s on one H200.", "r²SCAN relaxations of forms, paths and saddles in the DFT code, 7 runs (95 to 96 atoms): 265 to 959 s each on 8 vCPUs (AMD EPYC 9755).", "PBEsol single point, with a search for lower electronic states, in the DFT code, 4 runs (95 to 96 atoms): 238 to 497 s each on 8 vCPUs (AMD EPYC, AMD EPYC 9755).", "RPBE single point, with a search for lower electronic states, in the DFT code, 4 runs (95 to 96 atoms): 251 to 551 s each on 8 vCPUs (AMD EPYC, AMD EPYC 9755)."]}